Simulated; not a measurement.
{"material": "R3m Ga₃PO₇(11-20) on P-3m1 Tm₂O₂S(0001)", "family": "junctions of semiconductors and insulators", "design": {"substrate": "Tm2O2S", "film": "Ga3PO7", "fit": 1}, "method": "One abrupt interface between two stoichiometric slabs in vacuum, at 0 K, with the film strained to the substrate. Indices are on the axes of each space group's standard setting. Each crystal was relaxed beforehand in r²SCAN+rVV10 in VASP. The learned potential PET-MAD ranked its faces and endings, and with D3 chose the arrangement, and but for magnetic metals and some other magnets set the film's thinning and inner displacements and each slab's far face, which DFT holds as they are. r²SCAN+rVV10 in our DFT code (PAW, 480 eV, dipole correction) relaxed up to 6 Å on each side of the interface, and the same atoms of each slab alone, for up to three pairs of endings. The values are those of the pair with the highest work of separation less the cost of its two cuts, which is the potential's less what the bare slabs gain in DFT. That pair's bare film is then compared, by its shape, with a table, made once beforehand, of the substrates that this library's calculations relaxed for the same cut of its face. Here the most like of them lies clearly above the lowest in a cell that tiles this one, of those with no more paired anions. So the film is also started from that lowest slab, strained to fit, and relaxed and run in the same way as the search's. It ends 0.06 J/m² lower, so the work of separation, the film's bare levels and the dipole are that film's. The field that carries the film's band edges to the interface in the joined cell is still fitted with the search's own film. Band edges are those of the unstrained bulk crystals in HSE06, plus any spin–orbit shift, lined up by the atoms' potentials in each slab's middle, and followed to the interface along any field there. The spin–orbit shifts of Tm₂O₂S and Ga₃PO₇ are from r²SCAN in VASP.", "check_against_measurements": {"summary": "The valence offsets were compared with published measurements on 103 pairs, whatever face was measured, and the conduction offsets on 40, many of them derived from measured gaps. They were 0.91 and 0.93 eV off (root mean square). Half of the valence offsets were within 0.38 eV, but 19 missed by over 1 eV, and the worst by 3.9 eV. Sorted afterwards, those with a face that is said to be made neutral by a partly filled plane, or with a warning of a field, did no better than predicting no change, and those with a gap of over 6 eV were about 1.2 eV off. The work and the dipole are unchecked. About a fifth of the library was added after this comparison: most of its magnets, ordered alloys and semimetals, every crystal of over 24 atoms, and those with Pr, Nd or a noble gas.", "properties": {"valence offset": {"bar": "missed, with a mean error in a change of 0.92 eV, against a bar of 0.35 and 1.76 for predicting no change", "least_change_taken_as_resolved": "0.95 eV"}, "conduction offset": {"bar": "missed, with a mean error in a change of 0.70 eV, against a bar of 0.35 and 1.42 for predicting no change", "least_change_taken_as_resolved": "0.95 eV"}}}, "known_limit": "Where our DFT code holds a lanthanide's 4f shell in the core, it uses pslibrary's PAW files with an added f projector. That projector was set by agreement with VASP, so a repeat in VASP isn't wholly independent.", "warnings": ["The 4f electrons of Tm are held in the core, as for a trivalent atom, by pslibrary's PAW files with an added f projector that was set by agreement with VASP.", "Nothing tests how far the two crystals would react in time, or whether this interface could be grown. Other faces, endings or oxygen contents can give very different values."], "caution": "Some of these results are doubtful; see the notes after them.", "substrate": {"formula": "Tm2O2S", "space_group": "P-3m1", "lattice_lengths_A": null, "face": "(0001)", "cells_in_the_ending": 1, "outer_planes_before_relaxing": "O, Tm at 0.6 Å, S at 2.4 Å", "on_the_relaxed_bare_face": "each element's outermost atom lies at a depth of 0.0 Å for O, 0.6 Å for Tm and 2.4 Å for S", "hse06_gap_eV": 4.13, "r2scan_rvv10_gap_without_spin_orbit_coupling_eV": 3.45, "spin_orbit_coupling_included": true, "bare_ionisation_energy_eV": 5.89, "bare_electron_affinity_eV": 1.76}, "film": {"formula": "Ga3PO7", "space_group": "R3m", "lattice_lengths_A": [7.89, 7.89, 6.735], "face": "(11-20)", "cells_in_the_ending": 1, "outer_planes_before_relaxing": "GaO₂, GaPO₃ at 1.5 Å, GaO₂ at 3.0 Å", "on_the_relaxed_bare_face": "each element's outermost atom lies at a depth of 0.0 Å for O, 0.4 Å for Ga and 1.8 Å for P", "note": "The lattice lengths are the unstrained crystal's, and the bare levels the strained film's.", "hse06_gap_eV": 5.47, "r2scan_rvv10_gap_without_spin_orbit_coupling_eV": 4.2, "spin_orbit_coupling_included": true, "bare_ionisation_energy_eV": 8.32, "bare_electron_affinity_eV": 2.85}, "fit": null, "values": {"valence_offset_eV": -2.09, "conduction_offset_eV": -0.76, "work_of_separation_J_per_m2": 1.72, "shortest_distance_across_A": 1.83, "interface_dipole_eV": 0.34, "alignment": "staggered (type II), with the lower conduction edge in Ga₃PO₇ and the higher valence edge in Tm₂O₂S"}, "standard_errors": {}, "definitions": {"valence_offset_eV": "The film's valence edge less the substrate's.", "conduction_offset_eV": "The film's conduction edge less the substrate's.", "work_of_separation_J_per_m2": "The energy to part the interface into two relaxed slabs, with the film still strained.", "shortest_distance_across_A": "The shortest distance between an atom of the substrate and one of the film.", "interface_dipole_eV": "How far joining raises the film's levels against the substrate's, from where a common vacuum level puts them."}, "search": ["the learned potential PET-MAD, with D3's dispersion, relaxed 32 placings of 2 pairs of endings, and has a work of separation of 1.70 J/m² for this one, against its own bare slabs", "Tm₂O₂S ends, before relaxing and in one cell of its face, in O, Tm at 0.6 Å, S at 2.4 Å", "Ga₃PO₇ ends, before relaxing and in one cell of its face, in GaO₂, GaPO₃ at 1.5 Å, GaO₂ at 3.0 Å", "the potential has no spin, and was given Y in place of Tm"], "other_endings": ["with Ga₃PO₇ ending in Ga, O₂ at 1.0 Å, GaPO₃ at 2.4 Å, the search's own cells rank 0.58 J/m² behind in the same DFT, and that pair was taken no further"], "bonding": "shortest distance across 1.83 Å (Ga–O, the film's atom first); contacts within 1.17 times their covalent radii and 0.7 Å of both atoms' shortest: Ga–O 3.4 per nm² at 1.83–1.88 Å, O–Tm 6.7 per nm² at 2.20–2.83 Å", "structure": {"cell_A": [[0.0, 6.418, 0.0], [-9.264, -3.209, 0.0], [0.0, 0.0, 53.76]], "symbols": "O Tm S Tm O O Tm S Tm O O Tm S Tm O O Tm S Tm O O Tm S Tm O O Tm S Tm O O Tm S Tm O O Tm S Tm O O Tm S Tm O O Tm S Tm O O Tm S Tm O O Tm S Tm O O Tm S Tm O O Tm S Tm O O Tm S Tm O Ga O O Ga P O O O O O Ga Ga O O Ga P O O O O O Ga Ga O O Ga P O O O O O Ga Ga O O Ga P O O O O O Ga Ga O O Ga P O O O O O Ga Ga O O Ga P O O O O O Ga Ga O O Ga P O O O O O Ga Ga O O Ga P O O O O O Ga Ga O O Ga P O O O O O Ga Ga O O Ga P O O O O O Ga", "substrate_atoms": 75, "positions_from_the_learned_potential_A": [[-7.41, 2.14, 7.27], [-5.56, 1.07, 7.89], [-7.41, 0.0, 9.79], [-7.41, 2.14, 11.68], [-5.56, 1.07, 12.3], [-7.41, 2.14, 13.97], [-5.56, 1.07, 14.54], [-7.41, -0.0, 16.37], [-7.41, 2.14, 18.21], [-5.56, 1.07, 18.77], [-7.4, 2.14, 20.52], [-5.57, 1.06, 21.13], [-7.38, -0.01, 23.07], [-7.34, 2.06, 25.03], [-5.46, 0.99, 25.46], [-3.71, 2.14, 7.27], [-1.85, 1.07, 7.89], [-3.71, 0.0, 9.79], [-3.71, 2.14, 11.68], [-1.85, 1.07, 12.3], [-3.71, 2.14, 13.97], [-1.85, 1.07, 14.54], [-3.71, -0.0, 16.37], [-3.71, 2.14, 18.21], [-1.85, 1.07, 18.77], [-3.72, 2.12, 20.52], [-1.83, 1.07, 21.1], [-3.74, -0.1, 22.97], [-3.7, 2.01, 24.65], [-1.88, 1.15, 25.38], [-5.56, -1.07, 7.27], [-3.71, 4.28, 7.89], [-5.56, 3.21, 9.79], [-5.56, -1.07, 11.68], [-3.71, 4.28, 12.3], [-5.56, -1.07, 13.97], [-3.71, 4.28, 14.54], [-5.56, 3.21, 16.37], [-5.56, -1.07, 18.21], [-3.71, 4.28, 18.77], [-5.56, -1.07, 20.51], [-3.71, 4.27, 21.09], [-5.6, 3.25, 23.06], [-5.55, -1.12, 25.11], [-3.41, 4.04, 25.51], [-0.0, 2.14, 7.27], [-7.41, -2.14, 7.89], [-0.0, 0.0, 9.79], [-0.0, 2.14, 11.68], [-7.41, -2.14, 12.3], [0.0, 2.14, 13.97], [-7.41, -2.14, 14.54], [0.0, 0.0, 16.37], [0.0, 2.14, 18.21], [-7.41, -2.14, 18.77], [-9.25, -1.05, 20.5], [-7.42, -2.13, 21.13], [-9.24, -3.16, 22.96], [-0.1, 2.33, 24.93], [-7.58, -2.17, 25.65], [-1.85, 5.35, 7.27], [-0.0, 4.28, 7.89], [-1.85, 3.21, 9.79], [-1.86, 5.35, 11.68], [0.0, 4.28, 12.3], [-1.85, 5.35, 13.97], [0.0, 4.28, 14.54], [-1.85, 3.21, 16.37], [-1.85, 5.35, 18.21], [0.0, 4.28, 18.77], [-1.86, 5.35, 20.5], [-9.26, 1.09, 21.12], [-1.86, 3.24, 22.91], [-1.78, 5.48, 24.81], [-0.03, 4.48, 25.36], [-8.44, -2.47, 46.02], [-4.59, 3.94, 46.49], [-7.5, 2.19, 46.18], [-5.56, -1.68, 45.13], [-6.64, 1.41, 45.14], [-5.27, 2.11, 44.82], [-7.31, -2.15, 44.61], [-6.21, 0.04, 45.7], [-7.3, 1.37, 43.77], [-4.72, 4.52, 43.43], [-8.58, -2.02, 43.23], [-8.55, 1.11, 42.41], [-4.59, 1.28, 42.34], [-7.27, -1.47, 42.05], [-5.68, 1.49, 40.84], [-6.43, -1.77, 40.84], [-5.32, -0.66, 40.84], [-7.48, 1.11, 40.84], [-5.66, 3.35, 40.84], [-7.24, -1.53, 39.59], [-4.63, 1.3, 39.3], [-8.55, 1.14, 39.28], [-8.55, -2.06, 38.37], [-4.63, 4.51, 38.35], [-7.24, 1.68, 38.07], [-5.68, -1.72, 36.81], [-6.43, 1.44, 36.82], [-5.32, 2.55, 36.81], [-7.48, -2.1, 36.81], [-5.66, 0.14, 36.82], [-7.24, 1.68, 35.56], [-4.63, 4.51, 35.28], [-8.55, -2.06, 35.26], [-8.55, 1.14, 34.35], [-4.63, 1.3, 34.32], [-7.24, -1.53, 34.05], [-5.68, 1.49, 32.79], [-6.43, -1.77, 32.79], [-5.32, -0.66, 32.79], [-7.48, 1.11, 32.79], [-5.66, 3.35, 32.79], [-7.2, -1.49, 31.54], [-4.63, 1.32, 31.22], [-8.61, 1.08, 31.21], [-8.56, -2.12, 30.48], [-4.52, 4.67, 30.21], [-7.37, 1.76, 29.99], [-5.77, -1.39, 28.91], [-6.57, 1.74, 28.7], [-5.36, 2.67, 28.9], [-7.45, -1.99, 29.03], [-6.06, 0.36, 28.4], [-7.41, 2.26, 27.48], [-5.2, -1.77, 27.22], [-8.23, -2.31, 27.42], [-3.81, 2.34, 46.02], [-9.23, -0.88, 46.49], [-2.87, 0.58, 46.18], [-0.93, 3.13, 45.13], [-2.01, -0.2, 45.14], [-0.63, 0.5, 44.82], [-2.68, 2.67, 44.61], [-1.58, 4.86, 45.7], [-2.67, -0.23, 43.77], [-0.09, 2.92, 43.43], [-3.95, 2.79, 43.23], [-3.92, -0.5, 42.41], [-9.23, 2.88, 42.34], [-2.64, 3.34, 42.05], [-1.05, -0.12, 40.84], [-1.8, 3.05, 40.84], [-0.68, 4.15, 40.84], [-2.85, -0.49, 40.84], [-1.03, 1.75, 40.84], [-2.61, 3.28, 39.59], [-9.26, 2.9, 39.3], [-3.92, -0.46, 39.28], [-3.92, 2.75, 38.37], [-9.26, -0.3, 38.35], [-2.61, 0.08, 38.07], [-1.05, 3.09, 36.81], [-1.8, -0.16, 36.82], [-0.68, 0.94, 36.81], [-2.85, 2.72, 36.81], [-1.03, 4.95, 36.82], [-2.61, 0.07, 35.56], [-9.26, -0.3, 35.28], [-3.92, 2.75, 35.26], [-3.92, -0.46, 34.35], [-9.26, 2.9, 34.32], [-2.61, 3.29, 34.05], [-1.05, -0.12, 32.79], [-1.8, 3.05, 32.79], [-0.68, 4.15, 32.79], [-2.85, -0.49, 32.79], [-1.03, 1.75, 32.79], [-2.62, 3.25, 31.52], [-0.02, 6.08, 31.3], [-3.84, -0.37, 31.23], [-3.94, 2.79, 30.22], [-0.07, 2.76, 30.34], [-2.56, 0.11, 29.9], [-0.88, 2.92, 28.65], [-1.68, -0.44, 28.79], [-0.64, 0.68, 28.54], [-2.78, 2.88, 28.59], [-0.87, 4.75, 29.13], [-2.47, -0.75, 27.49], [-9.13, -0.65, 27.17], [-3.49, 4.06, 27.36]], "relaxed_positions_A": [[-7.41, 2.14, 7.27], [-5.56, 1.07, 7.89], [-7.41, 0.0, 9.79], [-7.41, 2.14, 11.68], [-5.56, 1.07, 12.3], [-7.41, 2.14, 13.97], [-5.56, 1.07, 14.54], [-7.41, 0.0, 16.37], [-7.41, 2.14, 18.21], [-5.56, 1.07, 18.77], [-7.39, 2.14, 20.46], [-5.57, 1.06, 21.02], [-7.4, -0.02, 22.94], [-7.35, 2.07, 24.84], [-5.48, 1.0, 25.27], [-3.71, 2.14, 7.27], [-1.85, 1.07, 7.89], [-3.71, 0.0, 9.79], [-3.71, 2.14, 11.68], [-1.85, 1.07, 12.3], [-3.71, 2.14, 13.97], [-1.85, 1.07, 14.54], [-3.71, 0.0, 16.37], [-3.71, 2.14, 18.21], [-1.85, 1.07, 18.77], [-3.72, 2.12, 20.46], [-1.83, 1.07, 21.0], [-3.74, -0.1, 22.85], [-3.69, 1.99, 24.51], [-1.88, 1.11, 25.17], [-5.56, -1.07, 7.27], [-3.71, 4.28, 7.89], [-5.56, 3.21, 9.79], [-5.56, -1.07, 11.68], [-3.71, 4.28, 12.3], [-5.56, -1.07, 13.97], [-3.71, 4.28, 14.54], [-5.56, 3.21, 16.37], [-5.56, -1.07, 18.21], [-3.71, 4.28, 18.77], [-5.56, -1.07, 20.45], [-3.7, 4.27, 21.0], [-5.58, 3.24, 22.95], [-5.58, -1.09, 24.9], [-3.33, 4.0, 25.32], [-0.0, 2.14, 7.27], [-7.41, -2.14, 7.89], [-0.0, 0.0, 9.79], [-0.0, 2.14, 11.68], [-7.41, -2.14, 12.3], [0.0, 2.14, 13.97], [-7.41, -2.14, 14.54], [0.0, 0.0, 16.37], [0.0, 2.14, 18.21], [-7.41, -2.14, 18.77], [-9.25, -1.06, 20.44], [-7.42, -2.13, 21.03], [-9.23, -3.16, 22.82], [-0.13, 2.34, 24.76], [-7.59, -2.16, 25.45], [-1.85, 5.35, 7.27], [-0.0, 4.28, 7.89], [-1.85, 3.21, 9.79], [-1.86, 5.35, 11.68], [0.0, 4.28, 12.3], [-1.85, 5.35, 13.97], [0.0, 4.28, 14.54], [-1.85, 3.21, 16.37], [-1.85, 5.35, 18.21], [0.0, 4.28, 18.77], [-1.86, 5.35, 20.44], [-9.26, 1.08, 21.02], [-1.86, 3.23, 22.78], [-1.76, 5.47, 24.6], [-0.02, 4.48, 25.17], [-8.46, -2.46, 45.8], [-4.62, 3.95, 46.28], [-7.52, 2.19, 45.97], [-5.58, -1.67, 44.92], [-6.66, 1.42, 44.92], [-5.29, 2.12, 44.61], [-7.33, -2.14, 44.4], [-6.23, 0.05, 45.49], [-7.32, 1.38, 43.55], [-4.74, 4.53, 43.22], [-8.61, -2.01, 43.02], [-8.58, 1.12, 42.2], [-4.62, 1.29, 42.13], [-7.3, -1.46, 41.84], [-5.7, 1.49, 40.63], [-6.45, -1.76, 40.63], [-5.34, -0.65, 40.63], [-7.5, 1.12, 40.62], [-5.68, 3.36, 40.63], [-7.26, -1.52, 39.37], [-4.65, 1.31, 39.09], [-8.58, 1.15, 39.07], [-8.58, -2.06, 38.16], [-4.65, 4.52, 38.14], [-7.26, 1.69, 37.86], [-5.7, -1.71, 36.6], [-6.45, 1.45, 36.61], [-5.34, 2.56, 36.6], [-7.5, -2.09, 36.6], [-5.68, 0.15, 36.6], [-7.26, 1.69, 35.35], [-4.65, 4.52, 35.07], [-8.58, -2.05, 35.05], [-8.58, 1.15, 34.13], [-4.65, 1.31, 34.11], [-7.26, -1.52, 33.84], [-5.7, 1.49, 32.58], [-6.45, -1.76, 32.58], [-5.34, -0.65, 32.58], [-7.5, 1.12, 32.58], [-5.68, 3.36, 32.58], [-7.22, -1.49, 31.32], [-4.65, 1.34, 31.02], [-8.63, 1.09, 30.99], [-8.57, -2.13, 30.24], [-4.54, 4.68, 30.0], [-7.39, 1.78, 29.78], [-5.76, -1.39, 28.67], [-6.58, 1.76, 28.49], [-5.37, 2.7, 28.68], [-7.45, -1.96, 28.8], [-6.03, 0.38, 28.22], [-7.42, 2.25, 27.27], [-5.18, -1.73, 26.97], [-8.26, -2.3, 27.2], [-3.83, 2.35, 45.8], [-9.25, -0.87, 46.28], [-2.89, 0.59, 45.97], [-0.95, 3.14, 44.92], [-2.03, -0.19, 44.92], [-0.66, 0.51, 44.61], [-2.7, 2.68, 44.4], [-1.6, 4.87, 45.49], [-2.69, -0.22, 43.55], [-0.11, 2.93, 43.22], [-3.98, 2.8, 43.02], [-3.94, -0.49, 42.2], [-9.25, 2.89, 42.13], [-2.66, 3.35, 41.84], [-1.07, -0.11, 40.63], [-1.82, 3.06, 40.63], [-0.71, 4.16, 40.63], [-2.87, -0.48, 40.62], [-1.05, 1.75, 40.63], [-2.63, 3.29, 39.37], [-9.28, 2.91, 39.09], [-3.94, -0.45, 39.07], [-3.94, 2.76, 38.16], [-9.28, -0.3, 38.14], [-2.63, 0.09, 37.86], [-1.07, 3.1, 36.6], [-1.82, -0.15, 36.61], [-0.71, 0.95, 36.6], [-2.87, 2.73, 36.6], [-1.05, 4.96, 36.6], [-2.63, 0.08, 35.35], [-9.28, -0.3, 35.07], [-3.94, 2.76, 35.05], [-3.94, -0.45, 34.13], [-9.28, 2.91, 34.11], [-2.63, 3.3, 33.84], [-1.07, -0.11, 32.58], [-1.82, 3.06, 32.58], [-0.71, 4.16, 32.58], [-2.87, -0.48, 32.58], [-1.05, 1.75, 32.58], [-2.65, 3.26, 31.32], [-0.02, 6.09, 31.11], [-3.87, -0.36, 31.02], [-3.96, 2.81, 30.01], [-0.07, 2.75, 30.14], [-2.55, 0.13, 29.75], [-0.91, 2.92, 28.46], [-1.69, -0.44, 28.63], [-0.62, 0.66, 28.4], [-2.8, 2.89, 28.4], [-0.9, 4.73, 28.98], [-2.48, -0.73, 27.34], [-9.21, -0.67, 26.96], [-3.48, 4.08, 27.14]], "largest_force_eV_per_A": 0.064}, "notes_on_the_results": {"warnings": ["The slab of Tm₂O₂S carries a field, by which its levels are put 0.16 eV higher at the interface than in its middle. The values are less sure for that.", "The joined cell has rearranged, moving an atom of Ga in Ga₃PO₇ by 1.4 Å, and another search could end elsewhere.", "Alone, the slab of Ga₃PO₇ has rearranged, moving an atom of Ga by 1.8 Å. Its bare levels are that slab's, and the work is measured against it.", "The joined cell is the search's own, and wasn't started again from the lower bare film, so it may not be the lowest. A lower one would have a higher work, and could have another line-up and dipole.", "The comparison with measurements had each search's own bare slabs and joined cell, so it doesn't test a work that is found this way."], "why_null": "Values of lattice_lengths_A and fit that aren't known to be sound are left out."}, "run_times": ["structure search with the learned potential PET-MAD and D3 (185 atoms): 534 s on 16 vCPUs (Intel Xeon).", "r²SCAN+rVV10 potentials and edges of a bulk crystal in our DFT code, 2 runs (5 to 11 atoms): 8 to 20 s each on 16 vCPUs (AMD EPYC, Intel Xeon).", "HSE06 band edges of a bulk crystal in our DFT code (5 atoms): 21 s on 16 vCPUs (AMD EPYC).", "HSE06 band edges of a bulk crystal in our DFT code (11 atoms): 11 s on 16 vCPUs (AMD EPYC).", "r²SCAN+rVV10 relaxation of a slab in our DFT code, 5 runs (75 to 185 atoms): 55 to 1,537 s each on 16 vCPUs (AMD EPYC, Intel Xeon).", "r²SCAN+rVV10 single point of a slab in our DFT code, 5 runs (75 to 185 atoms): 14 to 263 s each on 16 vCPUs (AMD EPYC, Intel Xeon).", "r²SCAN+rVV10 relaxation of the film that starts from the table's slab in our DFT code (110 atoms): 125 s on 16 vCPUs (Intel Xeon).", "r²SCAN+rVV10 single point of the film that starts from the table's slab in our DFT code (110 atoms): 177 s on 16 vCPUs (Intel Xeon).", "HSE06 band edges of Tm₂O₂S, at listed points and over the zone, in our DFT code (5 atoms): 11 s on 16 vCPUs (AMD EPYC).", "HSE06 band edges of Ga₃PO₇, at listed points and over the zone, in our DFT code (11 atoms): 16 s on 16 vCPUs (AMD EPYC)."]}